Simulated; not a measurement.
{"formula": "Mg2Pd2Al", "space_group": "C2/c", "property": "Bader charges", "method": {"name": "r²SCAN, with Bader's analysis of the density", "program": "our DFT code", "known_error": "In our tests on over 100 crystals, our DFT code's and VASP's mean charges of an element differed by 0.01 e in the median, and by about 0.3 e at most, in perchlorates, where our DFT code's match a calculation with all the electrons."}, "notes": ["A Bader charge is not an oxidation state: in a salt it's usually smaller, and in an alloy it also counts how the atoms share the space.", "Our own script averages the atoms' charges, and gives any maximum of the density on a bond between two like atoms of a non-metal or metalloid to those atoms.", "Electrons between the atoms, as in an electride, count as an atom's unless the density has a maximum there."], "caution": "The crystal's structure or ground state is in some doubt; see the notes after the results.", "structure": {"cell": {"a": 9.655, "b": 5.155, "c": 7.261, "beta": 105.26}, "sites": [["Mg", "8f", 0.1568, 0.1431, 0.152], ["Pd", "8f", 0.1263, 0.3584, 0.5007], ["Al", "4e", 0, 0.6636, 0.25]], "relaxed_in": "r²SCAN", "starting_structure": "a guess, made by putting other elements into another crystal's structure, and relaxing or resizing it with learned potentials"}, "values": {"mean_charges_e": {"Mg": 1.56, "Pd": -2.2, "Al": 1.28}, "mean_basin_volumes_Å3": {"Mg": 6.6, "Pd": 30.8, "Al": 12.4}}, "ground_state": {"method": "r²SCAN", "program": "our DFT code", "energy_above_hull_meV_per_atom": 95, "magnetic_order": "none"}, "notes_on_the_results": {"notes": ["The remaining notes are on the crystal's structure and ground state.", "Learned potentials relaxed some other structures of this formula and put them higher, and DFT didn't calculate them, so one may still be lower."]}, "run_times": {"this_property": ["Our DFT code, r²SCAN single point with Bader charges (10 atoms, 480 k-points): 18 s on 16 vCPUs (Intel Xeon)."]}}